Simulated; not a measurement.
{"material": "amorphous Al₅₃Sr₃₀Si₁₇ oxide", "family": "silicate, aluminate and oxynitride glasses", "design": {"Al": 53, "Mg": 0, "Sr": 30, "La": 0, "Y": 0, "Sc": 0, "Ta": 0, "Ti": 0, "nitrogen": 0}, "nominal_atomic_percent": {"Al": 21.77, "Sr": 12.32, "Si": 6.98, "O": 58.93}, "method": "One small cell of this glass, which a learned potential quenched from the melt. r²SCAN in the DFT code relaxed the atoms without spin, in a cell whose volume the potential had set, and HSE06 was run on the result. A gap lies between a cell's highest filled and lowest empty levels at Γ, so tail and defect states count. The formation energy is from the elements' crystals and O₂ and N₂ molecules, with no correction. The quench is many orders of magnitude faster than any real melt's, and the glass has no hydrogen or pores, so a deposited film may be denser or lighter. This composition may crystallise or unmix when it is really melted.", "check_against_measurements": "None of these values has been checked against measurements.", "atoms_in_the_cell": {"Al": 18, "O": 47, "Si": 5, "Sr": 10}, "shows_crystalline_order": false, "formation_energy_ev_per_atom": -3.177, "r2scan_gap_ev": 3.93, "hse06_gap_ev": 4.908, "relaxation": {"converged": true, "steps": 7, "energy_change_ev": -0.104, "largest_force_left_ev_per_angstrom": 0.057}, "structure_from_the_learned_potential": {"cubic_cell_side_angstrom": 10.403, "positions_angstrom": {"Al": [[7.379, 2.857, 7.438], [4.968, 4.896, 5.217], [1.937, 9.046, 4.112], [2.099, 3.002, 5.519], [3.601, 6.453, 2.768], [5.422, 7.891, 6.264], [7.809, 2.958, 0.204], [5.595, 0.8, 1.142], [6.402, 10.221, 8.359], [5.153, 2.072, 6.133], [0.019, 2.939, 3.171], [6.648, 10.237, 4.331], [8.748, 8.923, 9.966], [2.602, 0.197, 1.253], [3.196, 5.673, 9.902], [4.631, 9.089, 3.17], [1.7, 8.636, 9.177], [9.739, 3.993, 5.975]], "O": [[1.521, 1.568, 6.465], [8.302, 9.811, 4.762], [4.27, 5.016, 3.517], [9.722, 4.948, 9.823], [9.375, 3.668, 4.329], [8.106, 4.31, 1.326], [10.304, 8.399, 6.008], [7.023, 7.186, 6.479], [9.375, 1.641, 2.586], [3.851, 3.356, 5.606], [0.001, 8.435, 9.511], [2.472, 7.04, 8.898], [3.955, 1.116, 7.095], [0.239, 9.044, 3.593], [9.076, 2.719, 7.027], [5.941, 10.181, 2.585], [1.058, 1.008, 1.115], [6.496, 2.27, 1.124], [1.86, 9.946, 8.021], [1.6, 2.735, 3.863], [2.623, 9.655, 5.577], [5.7, 0.088, 9.961], [9.237, 1.924, 10.367], [2.789, 6.044, 1.241], [6.732, 5.415, 4.516], [8.092, 9.836, 8.605], [4.437, 6.419, 6.022], [2.462, 7.382, 3.796], [2.705, 3.989, 9.722], [7.498, 7.743, 10.361], [9.21, 9.862, 1.015], [3.896, 1.359, 1.1], [5.402, 8.926, 7.679], [6.029, 1.381, 4.77], [9.572, 6.355, 1.771], [6.437, 1.366, 7.468], [8.817, 5.425, 6.376], [7.187, 3.479, 9.06], [0.336, 3.95, 1.742], [4.852, 7.622, 2.29], [5.467, 8.931, 4.757], [6.13, 3.654, 6.412], [3.001, 9.821, 2.861], [1.062, 4.243, 6.315], [2.584, 9.21, 0.201], [8.591, 7.241, 4.314], [4.95, 5.689, 9.701]], "Si": [[9.812, 0.945, 1.175], [7.808, 6.267, 5.42], [9.455, 8.625, 4.665], [9.636, 4.95, 1.025], [2.573, 0.334, 6.789]], "Sr": [[0.847, 7.836, 1.5], [7.235, 6.709, 2.157], [7.212, 3.103, 3.435], [2.838, 3.544, 1.912], [4.892, 8.119, 10.058], [9.779, 0.105, 7.106], [4.748, 2.785, 9.285], [1.923, 6.669, 6.388], [7.434, 5.95, 8.75], [0.608, 3.202, 8.915]]}}, "structure_relaxed_by_dft": {"cubic_cell_side_angstrom": 10.403, "positions_angstrom": {"Al": [[7.397, 2.854, 7.428], [4.97, 4.907, 5.232], [1.944, 9.02, 4.119], [2.103, 2.993, 5.511], [3.603, 6.449, 2.793], [5.442, 7.895, 6.273], [7.806, 2.93, 0.185], [5.559, 0.82, 1.101], [6.379, 10.23, 8.361], [5.172, 2.063, 6.136], [0.02, 2.934, 3.158], [6.643, 10.263, 4.3], [8.716, 8.933, 9.979], [2.589, 0.181, 1.274], [3.129, 5.691, 9.93], [4.641, 9.081, 3.161], [1.695, 8.668, 9.214], [9.753, 4.005, 5.95]], "O": [[1.542, 1.549, 6.44], [8.295, 9.824, 4.744], [4.262, 4.999, 3.533], [9.787, 4.959, 9.809], [9.376, 3.691, 4.305], [8.13, 4.284, 1.294], [10.244, 8.41, 6.049], [7.052, 7.205, 6.468], [9.344, 1.647, 2.595], [3.851, 3.357, 5.632], [10.396, 8.486, 9.549], [2.453, 7.064, 8.923], [3.987, 1.042, 7.02], [0.239, 9.038, 3.609], [9.094, 2.738, 7.013], [5.917, 10.202, 2.566], [1.009, 0.913, 1.146], [6.449, 2.304, 1.094], [1.863, 9.983, 8.055], [1.603, 2.726, 3.856], [2.579, 9.572, 5.625], [5.703, 0.052, 9.968], [9.234, 1.895, 10.374], [2.774, 6.049, 1.274], [6.737, 5.428, 4.512], [8.075, 9.836, 8.607], [4.443, 6.43, 6.042], [2.461, 7.354, 3.839], [2.628, 4.017, 9.737], [7.504, 7.709, 10.343], [9.1, 9.862, 1.049], [3.861, 1.368, 1.124], [5.4, 8.908, 7.691], [6.05, 1.423, 4.736], [9.598, 6.308, 1.768], [6.457, 1.363, 7.443], [8.838, 5.447, 6.343], [7.239, 3.512, 9.041], [0.353, 3.901, 1.7], [4.856, 7.604, 2.293], [5.475, 8.949, 4.755], [6.131, 3.661, 6.428], [3.002, 9.804, 2.887], [1.075, 4.244, 6.29], [2.608, 9.185, 0.238], [8.598, 7.259, 4.29], [4.883, 5.612, 9.698]], "Si": [[9.769, 0.914, 1.202], [7.817, 6.285, 5.398], [9.449, 8.64, 4.68], [9.656, 4.913, 1.012], [2.574, 0.309, 6.787]], "Sr": [[0.851, 7.797, 1.527], [7.268, 6.719, 2.134], [7.214, 3.134, 3.401], [2.843, 3.542, 1.917], [4.912, 8.069, 10.029], [9.767, 0.107, 7.141], [4.768, 3.103, 9.234], [1.941, 6.682, 6.416], [7.652, 5.978, 8.707], [0.603, 3.15, 8.924]]}}, "run_times": ["a learned potential's quench at 7 K/ps in LAMMPS, 4 melts to a run, 4 runs (397 to 404 atoms): 3,441 to 3,460 s each on 4 vCPUs (AMD EPYC).", "a learned potential's quench of 6 small cells in LAMMPS (83 atoms): 175 s on 4 vCPUs (AMD EPYC).", "r²SCAN relaxation, 6 runs (80 to 83 atoms): 26 to 61 s each on 16 vCPUs (AMD EPYC, Intel Xeon).", "r²SCAN single point, 6 runs (80 to 83 atoms): 9 to 11 s each on 16 vCPUs (AMD EPYC).", "HSE06 single point, 6 runs (80 to 83 atoms): 20 to 25 s each on 16 vCPUs (AMD EPYC)."]}